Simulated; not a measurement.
{"property": "how strain changes a point defect's energies", "host": "wurtzite AlN", "formula": "AlN", "defect": "Li on a site of Al paired with an interstitial H", "symbol": "Li_Al–H_i", "method": "Plane-wave PAW DFT, in a supercell of 300 sites with one k-point at Γ, Gaussian smearing of 0.01 eV and no symmetry, at 0 K and without vibrations, dispersion or spin–orbit coupling. Each charge starts from its own lowest site, structure and spin, which a search of many sites, rebonded shapes and random moves had found in r²SCAN and HSE06, without strain and with an older build. HSE06 relaxed the atoms to 0.005 eV/Å without strain, and to 0.01 at each strain of the series. DD-r²SCAN and r²SCAN each moved the atoms again, without strain. Each method has its own lattice and elastic constants, and its cutoff's middle is 510 eV in HSE06, 570 eV in DD-r²SCAN and 570 eV in r²SCAN. DD-r²SCAN is a dielectric-dependent global hybrid on r²SCAN, whose 23.6% of exact exchange is the inverse of r²SCAN's optical permittivity. G₀W₀ gives only the slope of the host's gap, on r²SCAN's orbitals and lattice and among 6×6×2 k-points, and warned that its gap or screening isn't converged. Each relaxed cell was searched for lower electronic states, with an open shell's net spin held. A strained one starts from the unstrained structure and magnetic order, so another form may come lower under strain. Dipoles come from the stress less the perfect supercell's, averaged over the defect's own symmetry. Charged formation energies have Kumagai and Oba's correction, with r²SCAN's static permittivity and its slope in the strain. Their dipoles take the band edge's own slope, in place of the program's estimated offset.", "known_error": "Against measurements, and as a share of their mean size, HSE06 missed the volumes of 12 dopants in Si, Ge, GaAs and diamond by 20% on average, the pressure shifts of 16 levels in Si, Ge, GaAs and InP by 19%, and the traceless dipoles of 6 defects in Si and diamond by 26%, with every clear sign right. Most of those levels' shifts are largely the band's own. No other host was checked, and so no oxide or nitride.", "definitions": "Strain and stress are positive in tension. The conventional cell's a lies along x and its b in the plane of x and y, and tensors are listed as xx, yy, zz, yz, xz and xy. The elastic dipole is minus the formation energy's slope in the strain, with the atoms' chemical potentials fixed. The relaxation volume is that energy's slope in the pressure, where 1 Å³ is 6.24 meV/GPa. It's the crystal's change of volume at a fixed number of sites. An atom's listed neighbours are only its nearest, and may leave out bonds that are over about a tenth longer. A charged defect's values depend on where its electrons go, and have the Fermi level tied to the valence band's top unless they name the conduction band. Where a strain splits either edge, dipoles and slopes take its mean, while the series takes the highest valence state and the lowest conduction one. Under biaxial strain the crystal is a film on the named plane with a free face, and under uniaxial stress a bar along the named direction with free sides, both by linear elasticity. Slopes are for the printed orientation under each equivalent plane or direction. The series takes at each sign the one that lowers the energy most, as if the defect could turn. Each charge is oriented and turned by itself, so the difference of two charges' printed slopes needn't be a level's. The values hold only for the printed form and its copies under the host's symmetry. Any form on an unlike site or along an unlike bond (basal instead of along c, or the reverse) wasn't strained, though it can lie close in energy and have slopes of the other sign.", "notes": ["At the charge +1: Another spin lay close in the search, so the spin is uncertain.", "By the search it can also take the charge -3, at which it wasn't strained."], "host_crystal": {"space_group": "P6_3mc", "a_b_c_Å": {"HSE06": [3.105, 3.105, 4.968], "DD-r²SCAN": [3.094, 3.094, 4.951], "r²SCAN": [3.107, 3.107, 4.979]}, "volume_per_atom_Å3": {"HSE06": 10.37, "DD-r²SCAN": 10.26, "r²SCAN": 10.41}, "bulk_modulus_GPa": {"HSE06": 212, "DD-r²SCAN": 220, "r²SCAN": 210}, "elastic_constants_in_HSE06_GPa": {"C11": 406, "C12": 140, "C13": 110, "C33": 381, "C44": 123, "C66": 133}, "band_gap_eV": {"HSE06": 5.62, "DD-r²SCAN": 6.79, "r²SCAN": 4.91}, "gap_under_pressure_meV_per_GPa": {"HSE06": 43.7, "DD-r²SCAN": 43.8, "r²SCAN": 42.1, "G₀W₀": 47.5}, "dipole_to_add_per_unit_charge_for_the_conduction_band_in_HSE06_eV": [12.2, 12.2, 4.4, 0.0, 0.0, 0.0]}, "states": [{"charge": 1, "net_spin_μB": 2, "structure_in_HSE06": {"point_group_within_0.04_Å": "m", "in_words": "One Li lies between the sites, with 4 N at 1.89 to 2.15 Å, 1 H at 1.90 Å and 3 Al at 2.49 to 2.54 Å. One H lies between the sites, with 1 N at 1.02 Å. A site of Al, which in the perfect crystal has 4 neighbours at a mean 1.89 Å, is empty, with 4 N at 1.94 to 2.15 Å from its middle. The largest moments, in μB, are 0.67 on N and 0.67 on N.", "nearest_atoms_Å": ["Li 0.08 0.05 -0.92", "H -0.13 -0.07 0.97", "N 0.05 0.03 1.97", "N -1.55 -0.89 -0.68", "N 1.81 -0.98 -0.74", "N 0.06 2.06 -0.74", "N 0.05 0.03 -3.06", "Al -1.56 -0.90 -2.54", "Al 1.65 -0.90 -2.67", "Al 0.05 1.87 -2.67"]}, "Bader_charges_and_volumes_in_HSE06": "Li +0.86 e and 2.8 Å³; H +0.32 e and 3.1 Å³; the perfect host's Al +2.48 e and 3.7 Å³; the perfect host's N -2.48 e and 17.0 Å³", "elastic_dipole_eV": {"HSE06": [5.0, 5.3, 15.0, -0.4, -0.7, -0.2], "DD-r²SCAN": [5.3, 5.4, 15.3, -0.4, -0.6, -0.1], "r²SCAN": [4.2, 4.7, 15.6, -0.1, -0.2, -0.4]}, "relaxation_volume_Å3": {"HSE06": 6.7, "DD-r²SCAN": 6.6, "r²SCAN": 6.6}, "relaxation_volume_with_the_Fermi_level_at_the_conduction_band_Å3": {"HSE06": 13.7, "DD-r²SCAN": 13.6, "r²SCAN": 13.3}, "slopes_of_the_formation_energy": {"meV_per_%_of_biaxial_strain": {"(0 0 1)": {"HSE06": -16, "DD-r²SCAN": -21, "r²SCAN": -3}}, "meV_per_%_of_strain_under_uniaxial_stress": {"[1 0 0], [1 1 0]": {"HSE06": -4, "DD-r²SCAN": -7, "r²SCAN": 2}, "[0 1 0]": {"HSE06": -9, "DD-r²SCAN": -9, "r²SCAN": -7}}}}, {"charge": 0, "net_spin_μB": 1, "structure_in_HSE06": {"point_group_within_0.04_Å": "m", "in_words": "One Li has 1 H at 1.83 Å, 2 N at 1.88 Å, 2 N at 2.10 to 2.24 Å and 3 Al at 2.50 to 2.62 Å, and lies 0.78 Å from a site of Al, which in the perfect crystal has 4 neighbours at a mean 1.89 Å. One H lies between the sites, with 1 N at 1.01 Å. The largest moments, in μB, are 0.67 on N.", "nearest_atoms_Å": ["Li -0.02 -0.01 -0.91", "H 0.02 0.01 0.92", "N -0.07 -0.04 1.92", "N 1.57 -1.01 -0.77", "N -0.09 1.86 -0.77", "N -1.83 -1.06 -0.82", "N -0.06 -0.04 -3.16", "Al 1.53 -0.97 -2.62", "Al -0.07 1.81 -2.62", "Al -1.65 -0.95 -2.74"]}, "Bader_charges_and_volumes_in_HSE06": "Li +0.86 e and 2.7 Å³; H +0.32 e and 3.0 Å³", "elastic_dipole_eV": {"HSE06": [6.7, 8.3, 8.4, 0.2, 0.3, -1.4], "DD-r²SCAN": [7.0, 8.6, 8.5, 0.2, 0.3, -1.4], "r²SCAN": [6.0, 8.1, 8.3, 0.1, 0.2, -1.8]}, "relaxation_volume_Å3": {"HSE06": 5.9, "DD-r²SCAN": 5.8, "r²SCAN": 5.7}, "slopes_of_the_formation_energy": {"meV_per_%_of_biaxial_strain": {"(0 0 1)": {"HSE06": -102, "DD-r²SCAN": -108, "r²SCAN": -95}}, "meV_per_%_of_strain_under_uniaxial_stress": {"[1 0 0], [1 1 0]": {"HSE06": -26, "DD-r²SCAN": -28, "r²SCAN": -20}, "[0 1 0]": {"HSE06": -57, "DD-r²SCAN": -59, "r²SCAN": -61}}}}, {"charge": -1, "net_spin_μB": 0, "structure_in_HSE06": {"point_group_within_0.1_Å": "3m", "in_words": "One Li has 1 H at 1.76 Å, 3 N at 1.92 Å and 3 Al at 2.56 Å, and lies 0.69 Å from a site of Al, which in the perfect crystal has 4 neighbours at a mean 1.89 Å. One H lies between the sites, with 1 N at 1.01 Å.", "nearest_atoms_Å": ["Li 0.00 0.00 -0.88", "H 0.00 0.00 0.88", "N 0.00 0.00 1.89", "N 1.66 -0.96 -0.83", "N -1.66 -0.96 -0.83", "N 0.00 1.92 -0.83", "Al 1.58 -0.92 -2.67", "Al -1.58 -0.92 -2.67", "Al 0.00 1.83 -2.67"]}, "Bader_charges_and_volumes_in_HSE06": "Li +0.85 e and 2.6 Å³; H +0.33 e and 2.8 Å³", "elastic_dipole_eV": {"HSE06": [10.5, 10.5, 1.4, 0.0, 0.0, 0.0], "DD-r²SCAN": [10.8, 10.8, 1.3, 0.0, 0.0, 0.0], "r²SCAN": [10.4, 10.4, 1.0, 0.0, 0.0, 0.0]}, "relaxation_volume_Å3": {"HSE06": 5.4, "DD-r²SCAN": 5.3, "r²SCAN": 5.3}, "relaxation_volume_with_the_Fermi_level_at_the_conduction_band_Å3": {"HSE06": -1.6, "DD-r²SCAN": -1.7, "r²SCAN": -1.5}, "slopes_of_the_formation_energy": {"meV_per_%_of_biaxial_strain": {"(0 0 1)": {"HSE06": -203, "DD-r²SCAN": -209, "r²SCAN": -202}}, "meV_per_%_of_strain_under_uniaxial_stress": {"[1 0 0], [1 1 0], [0 1 0]": {"HSE06": -72, "DD-r²SCAN": -74, "r²SCAN": -72}}}}], "levels": [{"transition": "(+1/0)", "above_the_valence_band_eV": {"HSE06": 0.52, "DD-r²SCAN": 1.04, "r²SCAN": 0.09}, "growth_of_its_distance_from_the_valence_band_meV_per_GPa": {"HSE06": -5, "DD-r²SCAN": -5, "r²SCAN": -5}, "growth_of_its_distance_from_the_conduction_band_meV_per_GPa": {"HSE06": 49, "DD-r²SCAN": 49, "r²SCAN": 47}}, {"transition": "(0/-1)", "above_the_valence_band_eV": {"HSE06": 1.07, "DD-r²SCAN": 1.61, "r²SCAN": 0.63}, "growth_of_its_distance_from_the_valence_band_meV_per_GPa": {"HSE06": -4, "DD-r²SCAN": -4, "r²SCAN": -3}, "growth_of_its_distance_from_the_conduction_band_meV_per_GPa": {"HSE06": 47, "DD-r²SCAN": 47, "r²SCAN": 45}}], "agreement_of_the_methods": "Each of the defect's volumes and slopes has 3 methods. Of the 15 that aren't close to zero, they agree on every sign, and their range is a median 5% of the largest size. They agree on the order of the charges' volumes.", "series_in_HSE06": {"hydrostatic_pressure": {"volume_change_%": [-1.5, 0.0, 1.5], "pressure_GPa": [3.27, 0.0, -3.08], "band_gap_eV": [5.761, 5.623, 5.485], "charge_+1": {"change_in_formation_energy_meV": [130, 0, -136], "the_same_at_the_conduction_band_meV": [268, 0, -273], "mean_distance_from_Li_to_its_3_nearest_N_Å": [1.963, 1.981, 1.999], "mean_distance_from_H_to_its_1_nearest_N_Å": [1.017, 1.017, 1.017]}, "charge_0": {"change_in_formation_energy_meV": [115, 0, -120], "mean_distance_from_Li_to_its_1_nearest_H_Å": [1.809, 1.829, 1.849], "mean_distance_from_H_to_its_1_nearest_N_Å": [1.012, 1.012, 1.013]}, "charge_-1": {"change_in_formation_energy_meV": [102, 0, -109], "mean_distance_from_Li_to_its_1_nearest_H_Å": [1.737, 1.757, 1.778], "mean_distance_from_H_to_its_1_nearest_N_Å": [1.009, 1.01, 1.011]}, "(+1/0)_above_the_valence_band_eV": [0.502, 0.517, 0.532], "(0/-1)_above_the_valence_band_eV": [1.058, 1.07, 1.082]}, "biaxial_strain_on_(0 0 1)": {"strain_%": [-2.0, -1.0, 0.0, 1.0, 2.0], "stress_GPa": [-10.51, -5.05, 0.0, 4.65, 8.92], "volume_change_per_unit_strain": 1.42, "band_gap_eV": [6.014, 5.84, 5.623, 5.405, 5.189], "rise_of_the_valence_top_beyond_its_mean_slope_meV": [28, -2, 0, -4, -15], "charge_+1": {"change_in_formation_energy_meV": [16, 3, 0, -30, -85], "the_same_at_the_conduction_band_meV": [407, 220, 0, -247, -518], "mean_distance_from_Li_to_its_3_nearest_N_Å": [1.921, 1.951, 1.981, 2.012, 2.044], "mean_distance_from_H_to_its_1_nearest_N_Å": [1.016, 1.016, 1.017, 1.017, 1.017]}, "charge_0": {"change_in_formation_energy_meV": [173, 95, 0, -110, -232], "mean_distance_from_Li_to_its_1_nearest_H_Å": [1.83, 1.829, 1.829, 1.824, 1.819], "mean_distance_from_H_to_its_1_nearest_N_Å": [1.012, 1.012, 1.012, 1.012, 1.012]}, "charge_-1": {"change_in_formation_energy_meV": [356, 200, 0, -204, -409], "mean_distance_from_Li_to_its_1_nearest_H_Å": [1.754, 1.756, 1.757, 1.757, 1.757], "mean_distance_from_H_to_its_1_nearest_N_Å": [1.009, 1.01, 1.01, 1.01, 1.01]}, "(+1/0)_above_the_valence_band_eV": [0.675, 0.609, 0.517, 0.438, 0.37], "(0/-1)_above_the_valence_band_eV": [1.253, 1.176, 1.07, 0.976, 0.893]}, "uniaxial_stress_along_[1 0 0]_unless_another_is_named": {"strain_%": [-1.0, 0.0, 1.0], "stress_GPa": [-3.53, 0.0, 3.35], "volume_change_per_unit_strain": 0.51, "band_gap_eV": [5.698, 5.623, 5.544], "charge_+1": {"direction": ["[1 0 0]", null, "[0 1 0]"], "change_in_formation_energy_meV": [-3, 0, -15], "the_same_at_the_conduction_band_meV": [72, 0, -94], "mean_distance_from_Li_to_its_3_nearest_N_Å": [1.97, 1.981, 1.992], "mean_distance_from_H_to_its_1_nearest_N_Å": [1.017, 1.017, 1.017]}, "charge_0": {"direction": ["[1 0 0]", null, "[0 1 0]"], "change_in_formation_energy_meV": [19, 0, -60], "mean_distance_from_Li_to_its_1_nearest_H_Å": [1.831, 1.829, 1.829], "mean_distance_from_H_to_its_1_nearest_N_Å": [1.012, 1.012, 1.012]}, "charge_-1": {"change_in_formation_energy_meV": [69, 0, -74], "mean_distance_from_Li_to_its_1_nearest_H_Å": [1.756, 1.757, 1.757], "mean_distance_from_H_to_its_1_nearest_N_Å": [1.01, 1.01, 1.01]}, "(+1/0)_above_the_valence_band_eV": [0.54, 0.517, 0.473], "(0/-1)_above_the_valence_band_eV": [1.12, 1.07, 1.056]}}, "run_times": ["HSE06 relaxation and search for lower states of the perfect supercell, in the DFT code (300 atoms): 30 s on one H100.", "HSE06 relaxation and search for lower states, in the DFT code, 3 runs (301 atoms): 35 to 38 s each on one H100.", "HSE06 relaxations and searches for lower states under strain of the perfect supercell, in the DFT code, 4 runs (300 atoms): 50 to 97 s each on one H200.", "HSE06 relaxations and searches for lower states under strain, in the DFT code, 3 runs (301 atoms): 215 to 311 s each on one H100.", "DD-r²SCAN relaxation and search for lower states of the perfect supercell, in the DFT code (300 atoms): 43 s on one H200.", "DD-r²SCAN relaxation and search for lower states, in the DFT code, 3 runs (301 atoms): 43 to 69 s each on one H100.", "r²SCAN relaxation and search for lower states of the perfect supercell, in the DFT code (300 atoms): 66 s on 16 vCPUs (AMD EPYC).", "r²SCAN relaxation and search for lower states, in the DFT code, 3 runs (301 atoms): 117 to 363 s each on 16 vCPUs (AMD EPYC, Intel Xeon)."]}